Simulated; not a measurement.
{"material": "I4₁md NbP(101) on C2/m AlNbO₄(110)", "family": "metals on semiconductors and insulators", "design": {"substrate": "AlNbO4", "film": "NbP", "fit": 1}, "method": "One abrupt interface between two stoichiometric slabs in vacuum, at 0 K, with the film strained to the substrate. Indices are on the axes of each space group's standard setting. Each crystal was relaxed beforehand in r²SCAN+rVV10 in VASP. The learned potential PET-MAD ranked its faces and endings, and with D3 chose the arrangement, and but for magnetic metals and some other magnets set the film's thinning and inner displacements and each slab's far face, which DFT holds as they are. r²SCAN+rVV10 in our DFT code (PAW, 480 eV, dipole correction) relaxed up to 6 Å on each side of the interface, and the same atoms of each slab alone, for up to three pairs of endings. The values are those of the pair with the highest work of separation less the cost of its two cuts, which is the potential's less what the bare slabs gain in DFT. Band edges are those of the unstrained bulk crystals in HSE06, plus any spin–orbit shift from r²SCAN in VASP, lined up by the atoms' potentials in each slab's middle, and followed to the interface along any field there.", "check_against_measurements": {"summary": "The barriers were compared with published measurements on 249 pairs, whatever face was measured and with a pair's two barriers related by its measured gap, and were 0.45 eV off for electrons and 0.53 for holes (root mean square), with the largest misses on wide gaps. Their differences between two substrates under one metal beat predicting none, though for electrons only narrowly without the gaps of over 5 eV, but those between two metals on one substrate didn't: they were 0.44 eV off against 0.38, though 70% of those measured at 0.2 eV or more had the right sign. The works were compared with those of 62 pairs, mostly from liquid drops on ceramics or glass and then raised by 28% (the median by which the solid metals' calculated surface energies exceed their liquids' measured surface tensions), and were 0.76 J/m² too high on average, most of all on nitrides, SiC and diamond, and their differences were worse than predicting none (1.04 against 0.54 J/m²). The dipole is unchecked. Where two metals' barriers were calculated to differ by 0.65 eV or more, the measured difference was typically a third of that, so a ranking of metals is the calculation's, and may not hold in real contacts. The 25 electron barriers that were calculated at 0.6 eV or less, with 1.5 eV or more for holes, were 0.5 eV too low on average. About a fifth of the library was added after this comparison: most of its magnets, ordered alloys and semimetals, every crystal of over 24 atoms, and those with Pr, Nd or a noble gas. Eleven electron barriers with those metals, seven of them Cr's, were then 0.77 eV off, or 0.43 without Cr on BN, which was 2.2 eV too low. Three more were stopped unfinished.", "properties": {"electron barrier": {"bar": "missed, with an error in a change of substrate of 0.63 eV, against a bar of 0.40 and 1.31 for predicting no change", "least_change_taken_as_resolved": "0.65 eV"}, "hole barrier": {"bar": "missed, with an error in a change of substrate of 0.80 eV, against a bar of 0.40 and 1.71 for predicting no change", "least_change_taken_as_resolved": "0.8 eV"}}, "failed": {"a barrier's change between two metals on one substrate": "an error of 0.44 eV, against a bar of 0.40 and 0.38 for predicting no change", "work of separation": "an error in a change of 1.04 J/m², against a bar of 0.45 and 0.54 for predicting no change"}}, "known_limit": "Against measurements of liquid metals on crystals with a gap, this method's works of separation did worse than predicting no change. They are those of ideal, clean faces, and can be many times the measured ones, above all on diamond, SiC and nitrides. Our DFT code often warns that a k-mesh, which is shifted off Γ, lacks the crystal's symmetry. For 107 bulk crystals with that warning, the HSE06 gaps were within 0.1 eV of VASP's. Its effect on the slabs is untested.", "warnings": ["Nothing tests how far the two crystals would react in time, or whether this interface could be grown. Other faces, endings or oxygen contents can give very different values."], "substrate": {"formula": "AlNbO4", "space_group": "C2/m", "lattice_lengths_A": [12.107, 3.755, 6.469], "face": "(110)", "cells_in_the_ending": 1, "outer_planes_before_relaxing": "O, AlO at 0.4 Å, NbO₂ at 0.9 Å, NbO₂ at 1.6 Å", "on_the_relaxed_bare_face": "each element's outermost atom lies at a depth of 0.0 Å for O, 0.6 Å for Al and 0.9 Å for Nb", "hse06_gap_eV": 5.12, "r2scan_rvv10_gap_without_spin_orbit_coupling_eV": 4.04, "spin_orbit_coupling_included": true, "bare_ionisation_energy_eV": 8.38, "bare_electron_affinity_eV": 3.27}, "film": {"formula": "NbP", "space_group": "I4_1md", "lattice_lengths_A": [3.334, 3.334, 11.399], "face": "(101)", "cells_in_the_ending": 1, "outer_planes_before_relaxing": "P, Nb at 0.5 Å, Nb at 1.3 Å, P at 2.4 Å", "on_the_relaxed_bare_face": "each element's outermost atom lies at a depth of 0.0 Å for P and 0.5 Å for Nb", "note": "The lattice lengths are the unstrained crystal's, and the bare levels the strained film's.", "bare_work_function_eV": 4.57}, "fit": "2 cells of NbP(101) on 1 of AlNbO₄(110), with [1-1-1] along [1-10], in 39.2 Å² and 104 atoms; the film is strained by +2.8% and −3.7% in the plane and +0.7% along its normal", "values": {"electron_barrier_eV": 1.0, "hole_barrier_eV": 4.12, "work_of_separation_J_per_m2": 1.57, "shortest_distance_across_A": 2.08, "interface_dipole_eV": 0.3}, "standard_errors": {}, "definitions": {"electron_barrier_eV": "The substrate's conduction edge less the Fermi level.", "hole_barrier_eV": "The Fermi level less the substrate's valence edge.", "work_of_separation_J_per_m2": "The energy to part the interface into two relaxed slabs, with the film still strained.", "shortest_distance_across_A": "The shortest distance between an atom of the substrate and one of the film.", "interface_dipole_eV": "How far joining raises the film's levels against the substrate's, from where a common vacuum level puts them."}, "search": ["the learned potential PET-MAD, with D3's dispersion, relaxed 32 placings of 2 pairs of endings, and has a work of separation of 1.70 J/m² for this one", "AlNbO₄ ends, before relaxing and in one cell of its face, in O, AlO at 0.4 Å, NbO₂ at 0.9 Å, NbO₂ at 1.6 Å", "NbP ends, before relaxing and in one cell of its face, in P, Nb at 0.5 Å, Nb at 1.3 Å, P at 2.4 Å"], "other_endings": ["in the same DFT with NbP ending in P, P at 0.8 Å, Nb at 1.3 Å, Nb at 2.1 Å, which ranks 0.77 J/m² behind: electron barrier 0.75 eV, hole barrier 4.36 eV, dipole +1.51 eV and work of separation 0.97 J/m², with a bare work function of 5.53 eV for NbP and P–O nearest across (its joined cell's furthest atom, of O, moved 0.44 Å)"], "bonding": "shortest distance across 2.08 Å (Nb–O, the film's atom first); contacts within 1.17 times their covalent radii and 0.7 Å of both atoms' shortest: Nb–O 5.1 per nm² at 2.08–2.20 Å, P–Nb 2.6 per nm² at 2.54 Å, P–Al 2.6 per nm² at 2.58 Å", "structure": {"cell_A": [[6.338, 0.0, 0.0], [1.892, 6.187, 0.0], [0.0, 0.0, 48.0]], "symbols": "O O Al O Nb O O Nb O Al O O O O Al O Nb O O Nb O Al O O O O Al O Nb O O Nb O Al O O O O Al O Nb O O Nb O Al O O O O Al O Nb O O Nb O Al O O O O Al O Nb O O Nb O Al O O P Nb Nb P P Nb Nb P P Nb Nb P P Nb Nb P P Nb Nb P P Nb Nb P P Nb Nb P P Nb Nb P", "substrate_atoms": 72, "positions_from_the_learned_potential_A": [[3.99, 6.16, 7.09], [3.84, 2.09, 7.45], [3.8, 0.16, 7.74], [5.89, 4.48, 7.57], [5.62, 2.74, 8.02], [5.61, 0.46, 7.85], [1.05, 2.18, 8.47], [2.88, 6.1, 8.55], [2.7, 4.31, 8.8], [2.75, 2.52, 9.04], [3.0, 0.59, 9.34], [4.81, 2.82, 9.66], [0.85, 0.34, 10.6], [2.63, 2.53, 10.94], [2.7, 0.57, 11.19], [4.78, 4.95, 11.45], [4.64, 3.18, 11.58], [4.46, 0.88, 11.73], [6.32, 2.6, 12.11], [6.16, 0.3, 12.27], [1.58, 4.71, 12.4], [1.72, 2.89, 12.62], [1.84, 0.94, 12.84], [3.57, 3.11, 13.18], [6.1, 0.69, 14.2], [1.5, 2.86, 14.53], [1.61, 0.91, 14.75], [3.65, 5.29, 14.97], [3.52, 3.5, 15.1], [3.36, 1.21, 15.27], [5.21, 2.94, 15.68], [5.05, 0.64, 15.84], [6.8, 5.05, 15.97], [6.95, 3.23, 16.19], [0.72, 1.28, 16.41], [2.46, 3.45, 16.75], [4.99, 1.03, 17.77], [6.73, 3.2, 18.1], [0.5, 1.25, 18.32], [2.54, 5.63, 18.54], [2.41, 3.84, 18.67], [2.25, 1.55, 18.84], [4.09, 3.28, 19.25], [3.93, 0.98, 19.41], [5.69, 5.39, 19.54], [5.84, 3.57, 19.76], [5.95, 1.62, 19.98], [1.35, 3.79, 20.32], [3.88, 1.37, 21.34], [5.62, 3.54, 21.67], [5.73, 1.59, 21.89], [7.77, 5.97, 22.11], [1.29, 4.18, 22.24], [1.13, 1.89, 22.43], [2.98, 3.62, 22.81], [2.82, 1.32, 22.96], [4.57, 5.73, 23.12], [4.73, 3.91, 23.29], [4.85, 1.96, 23.55], [6.56, 4.15, 23.92], [2.79, 1.74, 24.9], [4.48, 3.87, 25.2], [4.59, 1.93, 25.43], [4.74, 0.14, 25.71], [6.41, 4.56, 25.83], [6.25, 2.27, 26.08], [1.78, 3.9, 26.29], [1.62, 1.64, 26.47], [3.3, 6.06, 26.3], [3.52, 4.28, 26.7], [3.67, 2.39, 27.16], [5.26, 4.69, 27.48], [2.04, 4.46, 40.91], [3.12, 0.97, 39.68], [0.06, 0.03, 39.02], [6.0, 5.2, 38.53], [2.79, 4.31, 37.64], [4.12, 0.68, 36.6], [2.83, 5.99, 35.78], [6.9, 4.94, 35.27], [3.73, 4.06, 34.46], [5.04, 0.43, 33.38], [3.77, 5.72, 32.58], [1.5, 4.69, 32.09], [3.7, 0.69, 31.22], [5.96, 0.19, 30.25], [4.78, 5.41, 29.34], [2.47, 4.48, 29.05], [1.09, 1.36, 40.91], [4.06, 4.06, 39.68], [1.01, 3.13, 39.02], [5.05, 2.1, 38.53], [1.85, 1.22, 37.64], [5.07, 3.77, 36.6], [1.88, 2.89, 35.78], [5.96, 1.85, 35.27], [2.78, 0.96, 34.46], [5.98, 3.52, 33.38], [2.82, 2.63, 32.57], [0.55, 1.59, 32.09], [4.66, 3.77, 31.19], [6.97, 3.27, 30.27], [3.73, 2.32, 29.32], [1.47, 1.32, 28.97]], "relaxed_positions_A": [[3.99, 6.16, 7.09], [3.84, 2.09, 7.45], [3.8, 0.16, 7.74], [5.89, 4.48, 7.57], [5.62, 2.74, 8.02], [5.61, 0.46, 7.85], [1.05, 2.18, 8.47], [2.88, 6.1, 8.55], [2.7, 4.31, 8.8], [2.75, 2.52, 9.04], [3.0, 0.59, 9.34], [4.81, 2.82, 9.66], [0.85, 0.34, 10.6], [2.63, 2.53, 10.94], [2.7, 0.57, 11.19], [4.78, 4.95, 11.45], [4.64, 3.18, 11.58], [4.46, 0.88, 11.73], [6.32, 2.6, 12.11], [6.16, 0.3, 12.27], [1.58, 4.71, 12.4], [1.72, 2.89, 12.62], [1.84, 0.94, 12.84], [3.57, 3.11, 13.18], [6.1, 0.69, 14.2], [1.5, 2.86, 14.53], [1.61, 0.91, 14.75], [3.65, 5.29, 14.97], [3.52, 3.5, 15.1], [3.36, 1.21, 15.27], [5.21, 2.94, 15.68], [5.05, 0.64, 15.84], [6.8, 5.05, 15.97], [6.95, 3.23, 16.19], [0.72, 1.28, 16.41], [2.46, 3.45, 16.75], [4.99, 1.03, 17.77], [6.73, 3.2, 18.1], [0.5, 1.25, 18.32], [2.54, 5.63, 18.54], [2.41, 3.84, 18.67], [2.25, 1.55, 18.84], [4.09, 3.28, 19.25], [3.93, 0.98, 19.41], [5.69, 5.39, 19.54], [5.84, 3.57, 19.76], [5.95, 1.62, 19.98], [1.35, 3.79, 20.32], [3.88, 1.37, 21.34], [5.62, 3.54, 21.67], [5.73, 1.59, 21.89], [7.77, 5.97, 22.11], [1.29, 4.18, 22.24], [1.13, 1.9, 22.41], [2.99, 3.62, 22.79], [2.82, 1.33, 22.98], [4.57, 5.73, 23.1], [4.74, 3.92, 23.3], [4.84, 1.96, 23.55], [6.56, 4.16, 23.9], [2.78, 1.73, 24.89], [4.48, 3.88, 25.19], [4.59, 1.92, 25.44], [4.73, 0.13, 25.7], [6.42, 4.54, 25.85], [6.28, 2.27, 26.05], [1.8, 3.91, 26.31], [1.65, 1.66, 26.52], [3.34, 6.07, 26.37], [3.54, 4.28, 26.71], [3.68, 2.37, 27.14], [5.27, 4.62, 27.49], [2.1, 4.47, 40.94], [3.18, 0.98, 39.71], [0.12, 0.04, 39.06], [6.05, 5.2, 38.57], [2.85, 4.32, 37.68], [4.18, 0.69, 36.64], [2.89, 5.99, 35.82], [6.96, 4.95, 35.3], [3.78, 4.06, 34.49], [5.09, 0.44, 33.42], [3.83, 5.73, 32.6], [1.55, 4.7, 32.14], [3.75, 0.7, 31.24], [6.02, 0.19, 30.29], [4.82, 5.44, 29.34], [2.51, 4.48, 29.07], [1.15, 1.37, 40.94], [4.12, 4.07, 39.71], [1.06, 3.14, 39.06], [5.11, 2.11, 38.57], [1.9, 1.22, 37.68], [5.13, 3.78, 36.64], [1.94, 2.9, 35.82], [6.01, 1.86, 35.3], [2.84, 0.97, 34.49], [6.03, 3.54, 33.41], [2.88, 2.64, 32.6], [0.61, 1.6, 32.13], [4.71, 3.77, 31.19], [7.03, 3.28, 30.29], [3.78, 2.29, 29.33], [1.49, 1.33, 29.03]], "largest_force_eV_per_A": 0.039}, "run_times": ["structure search with the learned potential PET-MAD and D3 (104 atoms): 210 s on 16 vCPUs (Intel Xeon).", "r²SCAN+rVV10 potentials and edges of a bulk crystal in our DFT code (12 atoms): 6 s on 16 vCPUs (AMD EPYC).", "HSE06 band edges of a bulk crystal in our DFT code (12 atoms): 10 s on 16 vCPUs (AMD EPYC).", "r²SCAN+rVV10 relaxation of a slab in our DFT code, 5 runs (32 to 104 atoms): 75 to 543 s each on 16 vCPUs (AMD EPYC, Intel Xeon).", "r²SCAN+rVV10 single point of a slab in our DFT code, 5 runs (32 to 104 atoms): 21 to 240 s each on 16 vCPUs (AMD EPYC, Intel Xeon)."]}